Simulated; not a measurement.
{"formula": "Pt2Cm5O12", "space_group": "C2/m", "property": "orbital make-up of the electronic states", "method": {"name": "r²SCAN, with Löwdin's projections of the states", "program": "our DFT code", "known_error": "In our tests on 61 crystals, our DFT code and VASP agreed within 0.05 eV on a centre and 1 point on a share nine times in ten, but another choice of orbitals often changes a share by 10 to 60% of itself, and typically moves a centre by 0.1 eV, or by 0.3 for an early metal's d and 0.7 for a metal's p."}, "notes": ["Our DFT code projects the states on free atoms' orbitals, made orthogonal by Löwdin's method, and our own script averages over energy, so counts and shares are approximate.", "A shell's centre is the mean energy of the middle 80% of its filled states, over all its element's atoms, and its marks are the means around their 10% and 90% points. Its count includes its share of the bonds, so a formally empty shell has one too.", "What a shell has below the lowest energy that is counted, as in the 2s bands of N, O and F, is left out, so its count can be short.", "Energies are from the Fermi level, and states are counted down to −12 eV. A shell may have gaps between its marks, so its centre is a mean and needn't be a level. Weight in a distant band can pull a mark far out, and the centre too.", "In reality the 5f states of Cm are much changed by spin–orbit coupling and by correlation, which are left out, so their figures are only a rough guide.", "Densities of states are of both spins, and are converged to about 5%, except beside narrow peaks and in dips. Those at the Fermi level are averaged over about 0.1 eV, so beside a steep edge they take in its tail.", "The rest of the states lies in shells that aren't named, such as most elements' outer s, or in no orbital, as between the atoms. Most metals' empty p shells aren't projected on, so their neighbours' counts and shares take in part of that weight.", "The d shell of Cm is wide enough to take in part of the neighbours' states, so its weight in the filled states and at the Fermi level can be too high.", "These states are calculated without spin–orbit coupling, which would split Pt 5d.", "The remaining notes are on the crystal's structure and ground state.", "Nearly all the compounds of Cm from which the hull is built are copies of like elements' compounds, so a missing competing phase is likelier than usual.", "Without a U, r²SCAN can turn an insulating oxide or halide with moments into a metal.", "r²SCAN can choose the wrong magnetic order in a metal."], "caution": "The crystal's structure or ground state is in some doubt; see the notes after the results.", "values": {"filled_shells": {"Pt 5d": {"electrons_per_atom": 7.6, "centre_eV": -4.03, "lower_mark_eV": -6.8, "upper_mark_eV": -0.6}, "Cm 6d": {"electrons_per_atom": 1.2, "centre_eV": -3.41, "lower_mark_eV": -5.7, "upper_mark_eV": -1.2}, "Cm 5f": {"electrons_per_atom": 7.1, "centre_eV": -1.36, "lower_mark_eV": -2.8, "upper_mark_eV": -0.6}, "O 2p": {"electrons_per_atom": 4.8, "centre_eV": -3.21, "lower_mark_eV": -6.0, "upper_mark_eV": -0.9}}, "states_at_the_fermi_level_per_eV_per_atom": 0.46, "mean_states_per_eV_per_atom_in_ranges_from_the_fermi_level": {"−1.5 to 0 eV": 1.32, "−0.3 to 0 eV": 0.58, "0 to 0.3 eV": 0.19, "0 to 1.5 eV": 0.037}, "shares_at_the_fermi_level_percent": {"O 2p": 44, "Cm 5f": 35, "Pt 5d": 17, "Cm 6d": 2, "the rest": 2}, "states_at_the_fermi_level_per_eV_per_atom_of_its_element": {"Pt 5d": 0.74, "Cm 6d": 0.037, "Cm 5f": 0.61, "O 2p": 0.32}}, "structure": {"cell": {"a": 12.675, "b": 6.025, "c": 7.377, "beta": 107.04}, "sites": [["Pt", "4g", 0, 0.2473, 0], ["Cm", "2c", 0, 0, 0.5], ["Cm", "4i", 0.3036, 0, 0.6427], ["Cm", "4i", 0.3056, 0, 0.1625], ["O", "4i", 0.0008, 0, 0.82], ["O", "4i", 0.4999, 0, 0.1828], ["O", "8j", 0.151, 0.2485, 0.5719], ["O", "8j", 0.1655, 0.2622, 0.0858]], "relaxed_in": "r²SCAN", "starting_structure": "a guess, made by putting other elements into another crystal's structure, with its cell estimated from like compounds, by learned potentials and a fit to DFT's volumes"}, "ground_state": {"method": "r²SCAN", "program": "our DFT code", "energy_above_hull_meV_per_atom": 0, "magnetic_order": "antiferromagnetic", "kind_of_order_is_decided_in_this_method": false}, "notes_on_the_results": {"notes": ["Within 1.5 eV of the Fermi level the density of states, per eV and atom and averaged over about 0.1 eV, is highest (2.43) at −1.15 eV. It stays above half of that from −1.68 to −0.78 eV, which reaches beyond those 1.5 eV. Within 1.5 eV of the Fermi level it is lowest (0.000) at +1.10 eV.", "The remaining notes are on the crystal's structure and ground state.", "The magnetic order is undecided, since the lowest states are too close to rank with confidence."]}, "run_times": {"this_property": ["Our DFT code, r²SCAN single point with density of states (38 atoms, 90 k-points, 660-point k-mesh for the density of states, spin-polarised): 18 min on 16 vCPUs (Intel Xeon)."]}}